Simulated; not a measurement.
{"formula": "Rb2LiTaTe4", "space_group": "Fddd", "property": "Bader charges", "method": {"name": "r²SCAN+rVV10, with Bader's analysis of the density", "program": "our DFT code", "known_error": "In our tests on over 100 crystals, our DFT code's and VASP's mean charges of an element differed by 0.01 e in the median, and by about 0.3 e at most, in perchlorates, where our DFT code's match a calculation with all the electrons."}, "notes": ["A Bader charge is not an oxidation state: in a salt it's usually smaller, and in an alloy it also counts how the atoms share the space.", "Our own script averages the atoms' charges, and gives any maximum of the density on a bond between two like atoms of a non-metal or metalloid to those atoms.", "The values leave out spin–orbit coupling.", "The remaining notes are on the crystal's structure and ground state.", "The gap in r²SCAN+rVV10 is typically 20 to 30% too narrow, by our tests."], "structure": {"origin_choice": 2, "cell": {"a": 6.424, "b": 14.364, "c": 26.399}, "sites": [["Rb", "16g", 0.125, 0.125, 0.3053], ["Li", "8a", 0.125, 0.125, 0.125], ["Ta", "8b", 0.125, 0.125, 0.625], ["Te", "32h", 0.1108, 0.2704, 0.8181]], "relaxed_in": "r²SCAN+rVV10", "starting_structure": "a guess, made by putting other elements into a known structure and scaling its cell"}, "values": {"mean_charges_e": {"Rb": 0.82, "Li": 0.86, "Ta": 1.41, "Te": -0.98}, "mean_basin_volumes_Å3": {"Rb": 31.7, "Li": 3.8, "Ta": 19.0, "Te": 54.1}}, "ground_state": {"method": "r²SCAN+rVV10", "program": "our DFT code", "energy_above_hull_meV_per_atom": 30, "magnetic_order": "none"}, "run_times": {"this_property": ["Our DFT code, r²SCAN+rVV10 single point with Bader charges (16 atoms, 81 k-points): 20 s on 16 vCPUs (Intel Xeon)."]}}